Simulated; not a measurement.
{"series": "Reactions of BH2Br in the gas: exchange at B–Br", "what_changes": "the other molecule", "about": "These values are gathered from the members' own records, and the series may have further members that aren't given here. A pair of members is compared in the methods that have both. The methods disagree on it if two put it in opposite orders, each by more than any stated margin, and it's otherwise too close to tell if one is within that margin. Signs are counted likewise. A percentage is null where the mean size is within the margin. Agreement between methods doesn't show that they're right.", "quantities": [{"quantity": "the reaction's enthalpy at 298 K, in kJ/mol", "methods_and_checks": ["Single points in def2-TZVPD in PySCF, on ωB97X-D3(BJ) structures (or in a few cases ωB97X-V's) that the learned potential OrbMol-v2 proposed, with harmonic thermal terms. Each is one reaction of free molecules in the gas, which was listed by rule, and the pair may react faster in another way. Against measurements on small molecules, ωB97M-V missed three of our five marks. Its reaction enthalpies are off by 7 kJ/mol on average (8%) in 27 cases with no transition metal, which passed, and by 20 (24%) in 14 with one, which missed. Its 16 rates of abstraction are off threefold on average, which passed. Its 12 other rates are off twentyfold, and their changes between like cases by 106%, which missed. The worst are its only two of transition metals: Ti(NMe2)4 with NH3 is ten million times too slow, for no known reason, and Fe(CO)4 with H2, which changes spin, 20,000 times too fast. Its 20 activation energies are off by 7 kJ/mol (42%), which missed. In that order CCSD(T), which lacks that Ti case, is off by 6%, 16%, elevenfold, eightfold and 21%. Four more cases have no calculated rate. Nearly all the rates are of silanes and germanes, and none is of Mo, W, Ru, Rh or Ir, nor of an exchange between centres, a silylation, an addition to an oxo or a transfer of O."], "members": [{"member": "BH2Br + AlH3 → BH3 + AlH2Br", "note": "Its own record has doubts.", "ωB97M-V": -73.3, "PW6B95-D3(BJ)": -70.9, "PBE0-D3(BJ)": -69.6, "r²SCAN-D4": -72.0}, {"member": "BH2Br + H2 → BH3 + HBr", "ωB97M-V": 75.6, "PW6B95-D3(BJ)": 81.2, "PBE0-D3(BJ)": 80.0, "r²SCAN-D4": 84.9}, {"member": "BH2Br + SiH4 → BH3 + SiH3Br", "ωB97M-V": 4.4, "PW6B95-D3(BJ)": 7.9, "PBE0-D3(BJ)": 8.1, "r²SCAN-D4": 9.3}], "agreement": {"margin": 4.0, "all methods": {"on_each_member's_sign": {"agree": 3, "disagree": 0}, "on_each_pair's_order": {"agree": 3, "disagree": 0}}, "PW6B95-D3(BJ) against ωB97M-V": {"on_each_member's_sign": {"agree": 3, "disagree": 0}, "on_each_pair's_order": {"agree": 3, "disagree": 0}, "mean_difference": 3.83, "mean_absolute_difference_as_percent_of_the_mean_size": 7.5, "mean_absolute_difference_in_changes_between_members_as_percent_of_their_mean_size": 2.1}, "PBE0-D3(BJ) against ωB97M-V": {"on_each_member's_sign": {"agree": 3, "disagree": 0}, "on_each_pair's_order": {"agree": 3, "disagree": 0}, "mean_difference": 3.93, "mean_absolute_difference_as_percent_of_the_mean_size": 7.7, "mean_absolute_difference_in_changes_between_members_as_percent_of_their_mean_size": 0.5}, "r²SCAN-D4 against ωB97M-V": {"on_each_member's_sign": {"agree": 3, "disagree": 0}, "on_each_pair's_order": {"agree": 3, "disagree": 0}, "mean_difference": 5.17, "mean_absolute_difference_as_percent_of_the_mean_size": 10.1, "mean_absolute_difference_in_changes_between_members_as_percent_of_their_mean_size": 5.4}}}, {"quantity": "the enthalpy of the fastest path's highest saddle over the free reactants at 298 K, in kJ/mol", "methods_and_checks": ["Single points in def2-TZVPD in PySCF, on ωB97X-D3(BJ) structures (or in a few cases ωB97X-V's) that the learned potential OrbMol-v2 proposed, with harmonic thermal terms. Each is one reaction of free molecules in the gas, which was listed by rule, and the pair may react faster in another way. Against measurements on small molecules, ωB97M-V missed three of our five marks. Its reaction enthalpies are off by 7 kJ/mol on average (8%) in 27 cases with no transition metal, which passed, and by 20 (24%) in 14 with one, which missed. Its 16 rates of abstraction are off threefold on average, which passed. Its 12 other rates are off twentyfold, and their changes between like cases by 106%, which missed. The worst are its only two of transition metals: Ti(NMe2)4 with NH3 is ten million times too slow, for no known reason, and Fe(CO)4 with H2, which changes spin, 20,000 times too fast. Its 20 activation energies are off by 7 kJ/mol (42%), which missed. In that order CCSD(T), which lacks that Ti case, is off by 6%, 16%, elevenfold, eightfold and 21%. Four more cases have no calculated rate. Nearly all the rates are of silanes and germanes, and none is of Mo, W, Ru, Rh or Ir, nor of an exchange between centres, a silylation, an addition to an oxo or a transfer of O."], "members": [{"member": "BH2Br + H2 → BH3 + HBr", "ωB97M-V": 91.6, "PW6B95-D3(BJ)": 85.3, "PBE0-D3(BJ)": 72.5, "r²SCAN-D4": 75.0}, {"member": "BH2Br + SiH4 → BH3 + SiH3Br", "ωB97M-V": 46.8, "PW6B95-D3(BJ)": 36.3, "PBE0-D3(BJ)": 30.0, "r²SCAN-D4": 36.0}], "agreement": {"margin": 4.0, "all methods": {"on_each_member's_sign": {"agree": 2, "disagree": 0}, "on_each_pair's_order": {"agree": 1, "disagree": 0}}, "PW6B95-D3(BJ) against ωB97M-V": {"on_each_member's_sign": {"agree": 2, "disagree": 0}, "on_each_pair's_order": {"agree": 1, "disagree": 0}, "mean_difference": -8.4, "mean_absolute_difference_as_percent_of_the_mean_size": 12.1, "mean_absolute_difference_in_changes_between_members_as_percent_of_their_mean_size": 9.4}, "PBE0-D3(BJ) against ωB97M-V": {"on_each_member's_sign": {"agree": 2, "disagree": 0}, "on_each_pair's_order": {"agree": 1, "disagree": 0}, "mean_difference": -17.9, "mean_absolute_difference_as_percent_of_the_mean_size": 25.9, "mean_absolute_difference_in_changes_between_members_as_percent_of_their_mean_size": 5.1}, "r²SCAN-D4 against ωB97M-V": {"on_each_member's_sign": {"agree": 2, "disagree": 0}, "on_each_pair's_order": {"agree": 1, "disagree": 0}, "mean_difference": -13.7, "mean_absolute_difference_as_percent_of_the_mean_size": 19.8, "mean_absolute_difference_in_changes_between_members_as_percent_of_their_mean_size": 12.9}}}]}